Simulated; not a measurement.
{"material": "P2₁/c La₂Si₂O₇(001) on R-3 CaSnF₆(01-12)", "family": "junctions of semiconductors and insulators", "design": {"substrate": "CaSnF6", "film": "La2Si2O7", "fit": 1}, "method": "One abrupt interface between two stoichiometric slabs in vacuum, at 0 K, with the film strained to the substrate. Indices are on the axes of each space group's standard setting. Each crystal was relaxed beforehand in r²SCAN+rVV10 in VASP. The learned potential PET-MAD ranked its faces and endings, and with D3 chose the arrangement, and but for magnetic metals and some other magnets set the film's thinning and inner displacements and each slab's far face, which DFT holds as they are. r²SCAN+rVV10 in our DFT code (PAW, 480 eV, dipole correction) relaxed up to 6 Å on each side of the interface, and the same atoms of each slab alone, for up to three pairs of endings. The values are those of the pair with the highest work of separation less the cost of its two cuts, which is the potential's less what the bare slabs gain in DFT. Band edges are those of the unstrained bulk crystals in HSE06, plus any spin–orbit shift from r²SCAN in VASP, lined up by the atoms' potentials in each slab's middle, and followed to the interface along any field there.", "check_against_measurements": {"summary": "The valence offsets were compared with published measurements on 103 pairs, whatever face was measured, and the conduction offsets on 40, many of them derived from measured gaps. They were 0.91 and 0.93 eV off (root mean square). Half of the valence offsets were within 0.38 eV, but 19 missed by over 1 eV, and the worst by 3.9 eV. Sorted afterwards, those with a face that is said to be made neutral by a partly filled plane, or with a warning of a field, did no better than predicting no change, and those with a gap of over 6 eV were about 1.2 eV off. The work and the dipole are unchecked. About a fifth of the library was added after this comparison: most of its magnets, ordered alloys and semimetals, every crystal of over 24 atoms, and those with Pr, Nd or a noble gas.", "properties": {"valence offset": {"bar": "missed, with a mean error in a change of 0.92 eV, against a bar of 0.35 and 1.76 for predicting no change", "least_change_taken_as_resolved": "0.95 eV"}, "conduction offset": {"bar": "missed, with a mean error in a change of 0.70 eV, against a bar of 0.35 and 1.42 for predicting no change", "least_change_taken_as_resolved": "0.95 eV"}}}, "known_limit": "Our DFT code often warns that a k-mesh, which is shifted off Γ, lacks the crystal's symmetry. For 107 bulk crystals with that warning, the HSE06 gaps were within 0.1 eV of VASP's. Its effect on the slabs is untested.", "warnings": ["Only those faces of La₂Si₂O₇ that have small cells were tried, so it may have one of lower energy.", "Nothing tests how far the two crystals would react in time, or whether this interface could be grown. Other faces, endings or oxygen contents can give very different values."], "caution": "Some of these results are doubtful; see the notes after them.", "substrate": {"formula": "CaSnF6", "space_group": "R-3", "lattice_lengths_A": [5.176, 5.176, 15.222], "face": "(01-12)", "cells_in_the_ending": 1, "outer_planes_before_relaxing": "F, F₂ at 1.2 Å, CaSn at 1.8 Å, F₂ at 2.4 Å (the cut goes through a plane of F₂, and leaves it partly filled, with F)", "on_the_relaxed_bare_face": "each element's outermost atom lies at a depth of 0.0 Å for F, 1.7 Å for Sn and 1.8 Å for Ca", "hse06_gap_eV": 7.97, "r2scan_rvv10_gap_without_spin_orbit_coupling_eV": 6.47, "spin_orbit_coupling_included": true, "bare_ionisation_energy_eV": 11.18, "bare_electron_affinity_eV": 3.21}, "film": {"formula": "La2Si2O7", "space_group": "P2_1/c", "lattice_lengths_A": [5.424, 8.746, 14.177], "face": "(001)", "cells_in_the_ending": 1, "outer_planes_before_relaxing": "LaO₂, SiO at 0.9 Å, LaO₂ at 2.1 Å, O₂ at 2.4 Å", "on_the_relaxed_bare_face": "each element's outermost atom lies at a depth of 0.0 Å for O, 0.8 Å for La and 1.1 Å for Si", "note": "The lattice lengths are the unstrained crystal's, and the bare levels the strained film's.", "hse06_gap_eV": 6.95, "r2scan_rvv10_gap_without_spin_orbit_coupling_eV": 5.57, "spin_orbit_coupling_included": true, "bare_ionisation_energy_eV": 6.98, "bare_electron_affinity_eV": 0.03}, "fit": "2 cells of La₂Si₂O₇(001) on 3 of CaSnF₆(01-12), with [100] along [2-1-10], in 91.4 Å² and 252 atoms; the film is strained by +1.0% and −4.6% in the plane and +1.3% along its normal", "values": {"valence_offset_eV": 3.58, "conduction_offset_eV": 2.56, "work_of_separation_J_per_m2": 1.18, "shortest_distance_across_A": 1.97, "interface_dipole_eV": -0.62, "alignment": "staggered (type II), with the lower conduction edge in CaSnF₆ and the higher valence edge in La₂Si₂O₇"}, "standard_errors": {}, "definitions": {"valence_offset_eV": "The film's valence edge less the substrate's.", "conduction_offset_eV": "The film's conduction edge less the substrate's.", "work_of_separation_J_per_m2": "The energy to part the interface into two relaxed slabs, with the film still strained.", "shortest_distance_across_A": "The shortest distance between an atom of the substrate and one of the film.", "interface_dipole_eV": "How far joining raises the film's levels against the substrate's, from where a common vacuum level puts them."}, "search": ["the learned potential PET-MAD, with D3's dispersion, relaxed 64 placings of 2 pairs of endings, and has a work of separation of 1.33 J/m² for this one", "CaSnF₆ ends, before relaxing and in one cell of its face, in F, F₂ at 1.2 Å, CaSn at 1.8 Å, F₂ at 2.4 Å (the cut goes through a plane of F₂, and leaves it partly filled, with F)", "La₂Si₂O₇ ends, before relaxing and in one cell of its face, in LaO₂, SiO at 0.9 Å, LaO₂ at 2.1 Å, O₂ at 2.4 Å"], "other_endings": ["in the same DFT with La₂Si₂O₇ ending in LaO, O at 0.4 Å, SiO at 1.2 Å, LaO₂ at 2.4 Å, which ranks 0.40 J/m² behind: valence offset +4.41 eV, conduction offset +3.38 eV, dipole −0.43 eV and work of separation 1.01 J/m², with a bare ionisation energy of 6.34 eV for La₂Si₂O₇ and O–Sn nearest across (its joined cell's furthest atom, of F, moved 3.31 Å; less sure, for a rearranged joined cell, a rearranged bare slab and the start of a reaction or of mixing)"], "bonding": "shortest distance across 1.97 Å (O–Sn, the film's atom first); contacts within 1.17 times their covalent radii and 0.7 Å of both atoms' shortest: O–Sn 1.1 per nm² at 1.97 Å, O–Ca 2.2 per nm² at 2.16–2.49 Å, La–F 8.7 per nm² at 2.44–3.02 Å", "structure": {"cell_A": [[5.176, 0.0, 0.0], [0.0, 17.666, 0.0], [0.0, 0.0, 53.76]], "symbols": "F F F Ca Sn F F F F F F Ca Sn F F F F F F Ca Sn F F F F F F Ca Sn F F F F F F Ca Sn F F F F F F Ca Sn F F F F F F Ca Sn F F F F F F Ca Sn F F F F F F Ca Sn F F F F F F Ca Sn F F F F F F Ca Sn F F F F F F Ca Sn F F F F F F Ca Sn F F F F F F Ca Sn F F F F F F Ca Sn F F F O O La Si O O La O O O Si Si O O O La O O Si La O O O O La Si O O La O O O Si Si O O O La O O Si La O O O O La Si O O La O O O Si Si O O O La O O Si La O O O O La Si O O La O O O Si Si O O O La O O Si La O O O O La Si O O La O O O Si Si O O O La O O Si La O O O O La Si O O La O O O Si Si O O O La O O Si La O O", "substrate_atoms": 120, "positions_from_the_learned_potential_A": [[3.51, 17.63, 7.06], [1.76, 3.86, 8.18], [1.03, 0.7, 8.24], [0.06, 2.58, 8.86], [2.65, 5.56, 8.75], [4.18, 4.45, 9.37], [3.44, 1.38, 9.4], [1.89, 5.27, 10.56], [0.81, 2.3, 10.91], [4.38, 0.3, 12.1], [3.59, 3.02, 12.1], [2.59, 4.95, 12.69], [0.0, 2.01, 12.69], [1.6, 1.0, 13.28], [0.8, 3.71, 13.28], [4.38, 1.7, 14.47], [3.38, 4.59, 14.77], [1.79, 2.58, 15.96], [0.99, 5.29, 15.96], [0.0, 1.34, 16.55], [2.59, 4.28, 16.55], [4.18, 3.27, 17.14], [3.39, 0.1, 17.15], [1.79, 3.98, 18.34], [0.79, 0.97, 18.63], [4.38, 4.85, 19.82], [3.58, 1.68, 19.82], [2.59, 3.61, 20.41], [0.0, 0.67, 20.41], [1.56, 5.52, 21.08], [0.81, 2.36, 21.06], [4.47, 0.39, 22.28], [3.33, 3.1, 22.51], [1.69, 1.17, 23.91], [0.93, 4.01, 23.77], [5.08, 17.58, 24.42], [2.48, 2.92, 24.24], [4.11, 2.0, 25.04], [3.45, 4.59, 24.79], [1.86, 2.82, 26.14], [3.51, 5.85, 7.06], [1.76, 9.75, 8.18], [1.03, 6.58, 8.24], [0.06, 8.47, 8.86], [2.65, 11.45, 8.75], [4.18, 10.34, 9.37], [3.44, 7.27, 9.4], [1.89, 11.16, 10.56], [0.81, 8.19, 10.91], [4.38, 6.19, 12.1], [3.59, 8.91, 12.1], [2.59, 10.84, 12.69], [0.0, 7.9, 12.69], [1.6, 6.89, 13.28], [0.8, 9.6, 13.28], [4.38, 7.59, 14.47], [3.38, 10.48, 14.77], [1.79, 8.46, 15.96], [0.99, 11.18, 15.96], [0.0, 7.23, 16.55], [2.59, 10.17, 16.55], [4.18, 9.16, 17.14], [3.39, 5.99, 17.15], [1.79, 9.87, 18.34], [0.79, 6.86, 18.63], [4.38, 10.74, 19.82], [3.58, 7.57, 19.82], [2.59, 9.5, 20.41], [0.0, 6.56, 20.41], [1.55, 11.4, 21.07], [0.84, 8.22, 21.08], [4.35, 6.29, 22.2], [3.45, 9.25, 22.57], [2.0, 7.16, 23.93], [1.02, 9.76, 23.59], [0.04, 6.13, 24.27], [2.67, 8.97, 24.35], [4.33, 8.13, 24.96], [3.27, 10.83, 24.88], [1.81, 9.01, 26.1], [3.51, 11.74, 7.06], [1.76, 15.64, 8.18], [1.03, 12.47, 8.24], [0.06, 14.35, 8.86], [2.65, 17.33, 8.75], [4.18, 16.23, 9.37], [3.44, 13.16, 9.4], [1.89, 17.05, 10.56], [0.81, 14.08, 10.91], [4.38, 12.08, 12.1], [3.59, 14.8, 12.1], [2.59, 16.73, 12.69], [0.0, 13.78, 12.69], [1.6, 12.78, 13.28], [0.8, 15.49, 13.28], [4.38, 13.48, 14.47], [3.38, 16.36, 14.77], [1.79, 14.35, 15.96], [0.99, 17.07, 15.96], [0.0, 13.12, 16.55], [2.59, 16.06, 16.55], [4.18, 15.05, 17.14], [3.39, 11.88, 17.15], [1.79, 15.75, 18.34], [0.79, 12.75, 18.63], [4.38, 16.63, 19.82], [3.58, 13.46, 19.82], [2.59, 15.39, 20.41], [0.0, 12.45, 20.41], [1.6, 17.33, 21.01], [0.8, 14.14, 21.04], [4.32, 12.14, 22.18], [3.33, 15.11, 22.52], [1.7, 13.05, 23.52], [0.86, 15.74, 23.71], [0.1, 11.68, 24.11], [2.47, 14.72, 24.24], [4.04, 13.51, 24.68], [3.27, 16.43, 24.87], [0.33, 11.45, 26.43], [1.77, 15.56, 45.43], [3.98, 16.36, 46.7], [0.66, 17.31, 45.81], [3.37, 15.39, 45.55], [3.82, 13.86, 45.48], [1.2, 12.62, 44.24], [3.59, 12.08, 44.24], [2.2, 0.61, 44.15], [4.04, 16.19, 44.18], [4.74, 0.99, 44.04], [3.56, 17.62, 43.55], [1.07, 12.95, 42.69], [4.87, 12.26, 42.16], [1.18, 14.5, 42.21], [2.28, 12.07, 42.0], [1.02, 1.05, 41.93], [3.44, 17.66, 41.95], [0.71, 16.72, 40.78], [1.0, 15.15, 40.73], [3.65, 12.51, 40.03], [4.94, 14.53, 39.89], [2.32, 14.87, 39.82], [4.99, 1.62, 39.76], [2.37, 1.28, 39.69], [3.67, 16.93, 39.55], [1.14, 1.9, 38.85], [1.44, 12.31, 38.81], [3.97, 13.18, 37.67], [1.07, 14.28, 37.67], [5.0, 16.51, 37.52], [0.98, 1.27, 37.36], [2.37, 16.63, 37.3], [1.01, 17.4, 36.85], [3.76, 13.08, 36.08], [2.4, 13.85, 35.63], [3.79, 11.54, 35.56], [4.96, 13.97, 35.41], [3.7, 16.2, 35.26], [0.8, 17.3, 35.25], [3.34, 0.51, 34.12], [3.64, 10.91, 34.07], [1.11, 13.55, 33.38], [2.4, 11.53, 33.23], [4.96, 11.19, 33.16], [2.45, 15.61, 33.1], [5.0, 15.95, 33.03], [1.12, 0.3, 32.89], [3.77, 15.27, 32.23], [4.03, 13.69, 32.32], [1.46, 13.28, 30.99], [3.59, 11.8, 31.01], [2.63, 0.64, 30.96], [3.65, 15.83, 30.71], [0.02, 0.34, 30.71], [3.78, 17.39, 30.24], [1.13, 13.2, 29.42], [4.83, 12.62, 29.13], [1.47, 14.57, 28.56], [2.15, 12.02, 28.88], [1.3, 0.57, 28.61], [3.6, 17.62, 28.67], [0.97, 16.73, 26.87], [0.83, 15.14, 27.11], [3.53, 12.72, 27.1], [4.49, 14.66, 27.07], [1.75, 14.26, 26.03], [1.77, 6.72, 45.43], [3.98, 7.52, 46.7], [0.66, 8.48, 45.81], [3.37, 6.56, 45.55], [3.82, 5.03, 45.48], [1.2, 3.79, 44.24], [3.59, 3.24, 44.24], [2.2, 9.45, 44.15], [4.04, 7.36, 44.18], [4.74, 9.82, 44.04], [3.56, 8.79, 43.55], [1.07, 4.12, 42.69], [4.87, 3.43, 42.16], [1.18, 5.67, 42.21], [2.28, 3.24, 42.0], [1.02, 9.88, 41.93], [3.44, 8.83, 41.95], [0.71, 7.89, 40.78], [1.0, 6.32, 40.73], [3.65, 3.68, 40.03], [4.94, 5.7, 39.89], [2.32, 6.04, 39.82], [4.99, 10.45, 39.76], [2.37, 10.11, 39.69], [3.67, 8.09, 39.55], [1.14, 10.73, 38.85], [1.44, 3.47, 38.81], [3.97, 4.35, 37.67], [1.07, 5.45, 37.67], [5.0, 7.68, 37.52], [0.98, 10.1, 37.36], [2.37, 7.8, 37.3], [1.01, 8.57, 36.85], [3.76, 4.25, 36.08], [2.4, 5.02, 35.63], [3.79, 2.71, 35.56], [4.96, 5.13, 35.41], [3.7, 7.36, 35.26], [0.8, 8.47, 35.25], [3.34, 9.34, 34.12], [3.64, 2.08, 34.07], [1.11, 4.72, 33.38], [2.4, 2.7, 33.23], [4.96, 2.36, 33.16], [2.45, 6.78, 33.1], [5.0, 7.11, 33.03], [1.12, 9.14, 32.89], [3.76, 6.54, 32.15], [4.0, 4.94, 32.08], [1.26, 3.76, 31.06], [3.78, 2.86, 31.05], [2.41, 9.6, 30.92], [3.62, 7.25, 30.7], [4.99, 9.57, 30.76], [3.65, 8.82, 30.19], [1.19, 3.71, 29.46], [0.06, 2.64, 28.97], [0.62, 5.08, 28.81], [2.58, 3.1, 28.91], [1.01, 9.72, 28.47], [3.57, 9.25, 28.64], [0.97, 7.59, 28.31], [1.29, 6.16, 27.7], [4.08, 4.06, 27.2], [0.47, 5.69, 26.38], [2.84, 5.77, 27.59]], "relaxed_positions_A": [[3.51, 17.63, 7.06], [1.76, 3.86, 8.18], [1.03, 0.7, 8.24], [0.06, 2.58, 8.86], [2.65, 5.56, 8.75], [4.18, 4.45, 9.37], [3.44, 1.38, 9.4], [1.89, 5.27, 10.56], [0.81, 2.3, 10.91], [4.38, 0.3, 12.1], [3.59, 3.02, 12.1], [2.59, 4.95, 12.69], [0.0, 2.01, 12.69], [1.6, 1.0, 13.28], [0.8, 3.71, 13.28], [4.38, 1.7, 14.47], [3.38, 4.59, 14.77], [1.79, 2.58, 15.96], [0.99, 5.29, 15.96], [0.0, 1.34, 16.55], [2.59, 4.28, 16.55], [4.18, 3.27, 17.14], [3.39, 0.1, 17.15], [1.79, 3.98, 18.34], [0.79, 0.97, 18.63], [4.38, 4.85, 19.82], [3.58, 1.68, 19.82], [2.59, 3.61, 20.41], [0.0, 0.67, 20.41], [1.58, 5.54, 21.02], [0.8, 2.39, 20.99], [4.54, 0.38, 22.27], [3.32, 3.08, 22.48], [1.67, 1.2, 23.87], [0.98, 4.04, 23.71], [5.17, 17.55, 24.61], [2.49, 2.92, 24.23], [4.09, 1.97, 25.03], [3.49, 4.57, 24.75], [1.84, 2.82, 26.1], [3.51, 5.85, 7.06], [1.76, 9.75, 8.18], [1.03, 6.58, 8.24], [0.06, 8.47, 8.86], [2.65, 11.45, 8.75], [4.18, 10.34, 9.37], [3.44, 7.27, 9.4], [1.89, 11.16, 10.56], [0.81, 8.19, 10.91], [4.38, 6.19, 12.1], [3.59, 8.91, 12.1], [2.59, 10.84, 12.69], [0.0, 7.9, 12.69], [1.6, 6.89, 13.28], [0.8, 9.6, 13.28], [4.38, 7.59, 14.47], [3.38, 10.48, 14.77], [1.79, 8.46, 15.96], [0.99, 11.18, 15.96], [0.0, 7.23, 16.55], [2.59, 10.17, 16.55], [4.18, 9.16, 17.14], [3.39, 5.99, 17.15], [1.79, 9.87, 18.34], [0.79, 6.86, 18.63], [4.38, 10.74, 19.82], [3.58, 7.57, 19.82], [2.59, 9.5, 20.41], [0.0, 6.56, 20.41], [1.58, 11.42, 21.0], [0.83, 8.23, 21.03], [4.38, 6.28, 22.19], [3.43, 9.24, 22.52], [1.97, 7.2, 23.87], [1.04, 9.81, 23.52], [0.04, 6.13, 24.29], [2.65, 8.99, 24.32], [4.32, 8.14, 24.89], [3.28, 10.85, 24.82], [1.79, 9.04, 26.06], [3.51, 11.74, 7.06], [1.76, 15.64, 8.18], [1.03, 12.47, 8.24], [0.06, 14.35, 8.86], [2.65, 17.33, 8.75], [4.18, 16.23, 9.37], [3.44, 13.16, 9.4], [1.89, 17.05, 10.56], [0.81, 14.08, 10.91], [4.38, 12.08, 12.1], [3.59, 14.8, 12.1], [2.59, 16.73, 12.69], [0.0, 13.78, 12.69], [1.6, 12.78, 13.28], [0.8, 15.49, 13.28], [4.38, 13.48, 14.47], [3.38, 16.36, 14.77], [1.79, 14.35, 15.96], [0.99, 17.07, 15.96], [0.0, 13.12, 16.55], [2.59, 16.06, 16.55], [4.18, 15.05, 17.14], [3.39, 11.88, 17.15], [1.79, 15.75, 18.34], [0.79, 12.75, 18.63], [4.38, 16.63, 19.82], [3.58, 13.46, 19.82], [2.59, 15.39, 20.41], [0.0, 12.45, 20.41], [1.63, 17.35, 20.93], [0.79, 14.16, 20.98], [4.36, 12.11, 22.17], [3.33, 15.08, 22.48], [1.69, 13.09, 23.44], [0.88, 15.78, 23.66], [0.14, 11.71, 24.15], [2.48, 14.74, 24.21], [4.03, 13.51, 24.62], [3.28, 16.46, 24.78], [0.33, 11.48, 26.41], [1.76, 15.58, 45.43], [3.96, 16.38, 46.7], [0.65, 17.33, 45.8], [3.36, 15.41, 45.55], [3.81, 13.88, 45.48], [1.19, 12.64, 44.24], [3.58, 12.09, 44.24], [2.19, 0.63, 44.15], [4.02, 16.21, 44.18], [4.73, 1.01, 44.04], [3.54, 17.64, 43.55], [1.06, 12.97, 42.69], [4.86, 12.28, 42.16], [1.17, 14.52, 42.21], [2.26, 12.09, 42.0], [1.01, 1.07, 41.93], [3.43, 17.68, 41.95], [0.69, 16.74, 40.78], [0.99, 15.17, 40.73], [3.64, 12.53, 40.03], [4.93, 14.55, 39.89], [2.31, 14.89, 39.82], [4.98, 1.64, 39.76], [2.36, 1.3, 39.69], [3.66, 16.94, 39.55], [1.13, 1.92, 38.85], [1.42, 12.32, 38.81], [3.96, 13.2, 37.67], [1.06, 14.3, 37.67], [4.99, 16.53, 37.52], [0.97, 1.29, 37.36], [2.36, 16.65, 37.29], [1.0, 17.42, 36.84], [3.75, 13.1, 36.08], [2.39, 13.87, 35.63], [3.78, 11.56, 35.56], [4.95, 13.99, 35.41], [3.69, 16.21, 35.26], [0.79, 17.32, 35.25], [3.32, 0.53, 34.12], [3.62, 10.93, 34.07], [1.1, 13.57, 33.37], [2.39, 11.55, 33.23], [4.94, 11.21, 33.16], [2.44, 15.63, 33.1], [4.99, 15.97, 33.03], [1.11, 0.32, 32.89], [3.76, 15.3, 32.23], [4.02, 13.71, 32.3], [1.46, 13.3, 30.95], [3.58, 11.82, 31.03], [2.59, 0.64, 30.9], [3.65, 15.84, 30.69], [-0.0, 0.38, 30.69], [3.77, 17.39, 30.22], [1.12, 13.23, 29.39], [4.81, 12.65, 29.09], [1.42, 14.62, 28.52], [2.13, 12.06, 28.82], [1.29, 0.56, 28.63], [3.6, 17.59, 28.63], [0.96, 16.75, 26.77], [0.81, 15.16, 27.05], [3.53, 12.73, 27.1], [4.47, 14.7, 26.97], [1.74, 14.26, 25.98], [1.76, 6.74, 45.43], [3.96, 7.54, 46.7], [0.65, 8.49, 45.8], [3.36, 6.58, 45.55], [3.81, 5.05, 45.48], [1.19, 3.81, 44.24], [3.58, 3.26, 44.24], [2.19, 9.46, 44.15], [4.02, 7.37, 44.18], [4.73, 9.84, 44.04], [3.54, 8.81, 43.55], [1.06, 4.13, 42.69], [4.86, 3.45, 42.16], [1.17, 5.69, 42.21], [2.26, 3.26, 42.0], [1.01, 9.9, 41.93], [3.43, 8.85, 41.95], [0.69, 7.91, 40.78], [0.99, 6.33, 40.73], [3.64, 3.7, 40.03], [4.93, 5.72, 39.89], [2.31, 6.06, 39.82], [4.98, 10.47, 39.76], [2.36, 10.13, 39.69], [3.66, 8.11, 39.55], [1.13, 10.75, 38.85], [1.42, 3.49, 38.81], [3.96, 4.37, 37.67], [1.06, 5.46, 37.67], [4.99, 7.7, 37.52], [0.97, 10.12, 37.36], [2.36, 7.82, 37.29], [1.0, 8.59, 36.84], [3.75, 4.26, 36.08], [2.39, 5.04, 35.63], [3.78, 2.73, 35.56], [4.95, 5.15, 35.41], [3.69, 7.38, 35.26], [0.79, 8.48, 35.25], [3.32, 9.36, 34.12], [3.62, 2.1, 34.07], [1.1, 4.74, 33.37], [2.39, 2.72, 33.23], [4.94, 2.38, 33.16], [2.44, 6.79, 33.1], [4.99, 7.13, 33.03], [1.11, 9.15, 32.89], [3.75, 6.57, 32.15], [3.98, 4.97, 32.03], [1.24, 3.72, 31.03], [3.77, 2.86, 31.06], [2.37, 9.63, 30.85], [3.6, 7.29, 30.69], [4.96, 9.62, 30.73], [3.63, 8.85, 30.16], [1.2, 3.69, 29.43], [0.06, 2.63, 28.9], [0.65, 5.08, 28.79], [2.59, 3.1, 28.88], [1.0, 9.74, 28.51], [3.57, 9.26, 28.6], [0.97, 7.6, 28.3], [1.3, 6.18, 27.69], [4.09, 4.07, 27.2], [0.48, 5.7, 26.36], [2.85, 5.8, 27.54]], "largest_force_eV_per_A": 0.047}, "notes_on_the_results": {"warnings": ["CaSnF₆'s bare levels, and so the dipole, are those of its partly filled plane, and may be far from a real surface's. So may the line-up, where the crystals hardly bond.", "The joined cell has rearranged, moving an atom of F in CaSnF₆ by 3.3 Å, and another search could end elsewhere.", "The crystals have begun to react or mix, and the values include that. These atoms have lost at least half of their shortest bonds to their own crystal, and are bonded to the other: 1 F of CaSnF₆ (from Sn to La).", "Alone, the slab of CaSnF₆ has rearranged, moving an atom of F by 1.5 Å. Its bare levels are that slab's, and the work is measured against it."]}, "run_times": ["structure search with the learned potential PET-MAD and D3 (252 atoms): 1,288 s on 16 vCPUs (AMD EPYC).", "r²SCAN+rVV10 potentials and edges of a bulk crystal in our DFT code, 2 runs (8 to 44 atoms): 6 to 11 s each on 16 vCPUs (AMD EPYC).", "HSE06 band edges of a bulk crystal in our DFT code (8 atoms): 7 s on 16 vCPUs (AMD EPYC).", "HSE06 band edges of a bulk crystal in our DFT code (44 atoms): 19 s on 60 vCPUs (AMD EPYC).", "r²SCAN+rVV10 relaxation of a slab in our DFT code, 5 runs (120 to 252 atoms): 182 to 2,692 s each on 16 vCPUs (Intel Xeon).", "r²SCAN+rVV10 single point of a slab in our DFT code, 5 runs (120 to 252 atoms): 78 to 399 s each on 16 vCPUs (Intel Xeon)."]}